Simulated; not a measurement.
{"material": "a (001) superlattice of perovskite SrTiO₃ and BaZrO₃, with 1 and 1 planes of cations in turn, stress-free", "wanted": "its energy against competing phases", "series": ["a (001) superlattice of perovskite SrTiO₃ and another oxide, with 1 and 1 planes of cations in turn, stress-free: that oxide changes", "a (hkl) superlattice of perovskite SrTiO₃ and BaZrO₃, with 1 and 1 planes of cations in turn, stress-free: the layers' plane changes", "a (001) superlattice of perovskite SrTiO₃ and BaZrO₃, stress-free: the number of planes of each changes"], "method": "Plane-wave PAW DFT in VASP 6.6.1 (a patched build, r10), at 0 K and without spin, in a neutral periodic cell, Sr₄Ba₄Ti₄Zr₄O₂₄. It has a cutoff of 600 eV, mostly the GW potentials, a correction for Pulay stress, and 8 k-points, moved a quarter of a step off Γ. The learned potential PET-MAD searched for distortions from 34 shaken starts, and PBEsol relaxed its lowest 3 minima and went on from the lowest. Each functional relaxed the atoms and the lattice itself, and went on downhill wherever a vibration at Γ was unstable, alone or with a strain, whose stiffness was taken from the learned potential. So only distortions with this cell's period were tried. Each other phase has its own search and relaxations, in a cell and on a k-mesh of its own. HSE06's energies are for the r²SCAN+rVV10 structures, as PBEsol's on a fine k-mesh plus the hybrid's change from it on a coarse one.", "definitions": "A formula unit is that of the undoped host, SrTiO₃, with its share of any added or missing atoms. Energies have no zero-point or thermal part, and no surfaces. A cell's framework is the bonds of the cations on Ti's sites, up to 1.3 times each one's mean length. The cell counts as its phase while it keeps most of the ideal framework's bonds, gains few others, and keeps roughly its shape, so it may be tilted, distorted, or rebuilt around a dopant. Coordinations are Hoppe's effective ones. Other compounds of these elements, which weren't tried, may lie lower.", "known_errors": ["These energies have no check against measurements for such oxides.", "No superlattice has a check against measurements.", "In four cases, finer k-meshes moved these energies by up to 1.5 meV per formula unit (6% of that difference), and HSE06's by up to 4 meV (1% of that one).", "The learned potential slightly favours polar forms. Of the first 135 cells that were searched again from another seed, two ended lower, by 1 and 4 meV per formula unit. "], "a_formula_unit_could_split_into": {"perovskite SrTiO₃": 0.5, "perovskite BaZrO₃": 0.5}, "its energy over the compounds into which it could split, in meV per formula unit": {"r²SCAN+rVV10": 150.9, "PBEsol": 121.2, "LDA": 137.6, "HSE06": 140.4, "methods_agree_on_the_sign": "yes"}, "each_phase_in_r²SCAN+rVV10": {"perovskite": {"space_group": "Pc", "a_b_c_A": [4.068, 4.068, 4.045], "volume_per_formula_unit_A3": 66.96, "mean_bond_A_and_coordination": {"Sr": [2.765, 10.3], "Ba": [2.85, 10.8], "Ti": [1.931, 4.9], "Zr": [2.085, 6.0]}, "framework's_bonds": {"ideal": 48, "lost": 0, "new": 0}, "largest_shift_from_an_ideal_site_A": 0.43, "HSE06_gap_eV": 4.26}, "perovskite SrTiO₃": {"space_group": "Cc", "a_b_c_A": [3.899, 3.899, 3.894], "volume_per_formula_unit_A3": 59.2, "mean_bond_A_and_coordination": {"Sr": [2.743, 11.7], "Ti": [1.949, 5.9]}, "framework's_bonds": {"ideal": 24, "lost": 0, "new": 0}, "largest_shift_from_an_ideal_site_A": 0.13, "HSE06_gap_eV": 3.49}, "perovskite BaZrO₃": {"space_group": "I4/mcm", "a_b_c_A": [4.192, 4.197, 4.192], "volume_per_formula_unit_A3": 73.77, "mean_bond_A_and_coordination": {"Ba": [2.96, 11.9], "Zr": [2.098, 6.0]}, "framework's_bonds": {"ideal": 24, "lost": 0, "new": 0}, "largest_shift_from_an_ideal_site_A": 0.1, "HSE06_gap_eV": 4.75}}, "run_times": ["a search with the learned potential PET-MAD, 3 runs (20 to 40 atoms): 70 to 274 s each on 16 vCPUs (AMD EPYC, Intel Xeon).", "PBEsol relaxation in VASP, 4 runs (40 atoms): 384 to 572 s each on 32 vCPUs (AMD EPYC).", "PBEsol forces on displaced atoms in VASP, 4 runs (40 atoms): 1,134 to 2,336 s each on 32 vCPUs (AMD EPYC, Intel Xeon).", "r²SCAN+rVV10 relaxation in VASP, 2 runs (40 atoms): 1,145 to 1,416 s each on 32 vCPUs (AMD EPYC, Intel Xeon).", "PBEsol permittivity and Born charges by perturbation theory in VASP, 2 runs (40 atoms): 2,688 to 2,777 s each on 32 vCPUs (AMD EPYC).", "r²SCAN+rVV10 forces on displaced atoms in VASP, 5 runs (40 atoms): 1,104 to 1,432 s each on 32 vCPUs (AMD EPYC, Intel Xeon).", "r²SCAN+rVV10 relaxation under constant forces in VASP, 3 runs (40 atoms): 710 to 1,537 s each on 32 vCPUs (AMD EPYC).", "r²SCAN+rVV10 levels on a fine mesh in VASP (40 atoms): 997 s on 32 vCPUs (AMD EPYC).", "PBEsol relaxation under constant forces in VASP, 2 runs (40 atoms): 323 to 400 s each on 32 vCPUs (AMD EPYC, Intel Xeon).", "PBEsol levels on a fine mesh in VASP, 2 runs (40 atoms): 590 to 637 s each on 32 vCPUs (AMD EPYC).", "LDA relaxation in VASP (40 atoms): 515 s on 32 vCPUs (AMD EPYC).", "LDA forces on displaced atoms in VASP, 3 runs (40 atoms): 292 to 1,127 s each on 32 vCPUs (AMD EPYC, Intel Xeon).", "LDA permittivity and Born charges by perturbation theory in VASP (40 atoms): 2,713 s on 32 vCPUs (AMD EPYC).", "LDA relaxation under constant forces in VASP, 2 runs (40 atoms): 358 to 389 s each on 32 vCPUs (AMD EPYC, Intel Xeon).", "LDA levels on a fine mesh in VASP (40 atoms): 478 s on 32 vCPUs (Intel Xeon).", "HSE06 single point in VASP, 3 runs (20 to 40 atoms): 317 to 731 s each on 32 vCPUs (AMD EPYC).", "dielectric-dependent hybrid single point in VASP (40 atoms): 1,023 s on 32 vCPUs (AMD EPYC).", "PBEsol relaxation in VASP, 6 runs (20 atoms): 125 to 1,376 s each on 16 vCPUs (AMD EPYC, Intel Xeon).", "PBEsol forces on displaced atoms in VASP, 3 runs (20 atoms): 1,087 to 1,289 s each on 16 vCPUs (AMD EPYC).", "r²SCAN+rVV10 relaxation in VASP, 4 runs (20 atoms): 293 to 1,271 s each on 16 vCPUs (AMD EPYC, Intel Xeon).", "PBEsol permittivity and Born charges by perturbation theory in VASP, 2 runs (20 atoms): 784 to 1,308 s each on 16 vCPUs (AMD EPYC).", "r²SCAN+rVV10 forces on displaced atoms in VASP, 5 runs (20 atoms): 593 to 1,099 s each on 16 vCPUs (AMD EPYC).", "LDA relaxation in VASP, 2 runs (20 atoms): 296 to 856 s each on 16 vCPUs (AMD EPYC).", "LDA forces on displaced atoms in VASP, 3 runs (20 atoms): 135 to 508 s each on 16 vCPUs (AMD EPYC).", "PBEsol levels on a fine mesh in VASP, 2 runs (20 atoms): 147 to 176 s each on 16 vCPUs (AMD EPYC, Intel Xeon)."]}